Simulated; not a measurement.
{"material": "P-4m2 Si₃Ge(112) [diamond structure (110)] on I4/m CsAgO(110)", "family": "junctions of semiconductors and insulators", "design": {"substrate": "CsAgO", "film": "Si3Ge", "fit": 1}, "method": "One abrupt interface between two stoichiometric slabs in vacuum, at 0 K, with the film strained to the substrate. Indices are on the axes of each space group's standard setting. Each crystal was relaxed beforehand in r²SCAN+rVV10 in VASP. The learned potential PET-MAD ranked its faces and endings, and with D3 chose the arrangement, and but for magnetic metals and some other magnets set the film's thinning and inner displacements and each slab's far face, which DFT holds as they are. r²SCAN+rVV10 in our DFT code (PAW, 480 eV, dipole correction) relaxed up to 6 Å on each side of the interface, and the same atoms of each slab alone, for up to three pairs of endings. The values are those of the pair with the highest work of separation less the cost of its two cuts, which is the potential's less what the bare slabs gain in DFT. Band edges are those of the unstrained bulk crystals in HSE06, plus any spin–orbit shift from r²SCAN in VASP, lined up by the atoms' potentials in each slab's middle, and followed to the interface along any field there.", "check_against_measurements": {"summary": "The valence offsets were compared with published measurements on 103 pairs, whatever face was measured, and the conduction offsets on 40, many of them derived from measured gaps. They were 0.91 and 0.93 eV off (root mean square). Half of the valence offsets were within 0.38 eV, but 19 missed by over 1 eV, and the worst by 3.9 eV. Sorted afterwards, those with a face that is said to be made neutral by a partly filled plane, or with a warning of a field, did no better than predicting no change, and those with a gap of over 6 eV were about 1.2 eV off. The work and the dipole are unchecked. About a fifth of the library was added after this comparison: most of its magnets, ordered alloys and semimetals, every crystal of over 24 atoms, and those with Pr, Nd or a noble gas.", "properties": {"valence offset": {"bar": "missed, with a mean error in a change of 0.92 eV, against a bar of 0.35 and 1.76 for predicting no change", "least_change_taken_as_resolved": "0.95 eV"}, "conduction offset": {"bar": "missed, with a mean error in a change of 0.70 eV, against a bar of 0.35 and 1.42 for predicting no change", "least_change_taken_as_resolved": "0.95 eV"}}}, "known_limit": "Our DFT code often warns that a k-mesh, which is shifted off Γ, lacks the crystal's symmetry. For 107 bulk crystals with that warning, the HSE06 gaps were within 0.1 eV of VASP's. Its effect on the slabs is untested.", "warnings": ["Si₃Ge is a small ordered cell, which stands for a crystal whose mixed atoms are usually disordered. Its gap and band edges may differ from a random one's by a few tenths of an eV.", "Nothing tests how far the two crystals would react in time, or whether this interface could be grown. Other faces, endings or oxygen contents can give very different values."], "caution": "Some of these results are doubtful; see the notes after them.", "substrate": {"formula": "CsAgO", "space_group": "I4/m", "lattice_lengths_A": [10.12, 10.12, 6.149], "face": "(110)", "cells_in_the_ending": 1, "outer_planes_before_relaxing": "Cs₂AgO₂, Ag₂ at 2.2 Å", "on_the_relaxed_bare_face": "each element's outermost atom lies at a depth of 0.0 Å for Cs, 0.3 Å for Ag and 0.3 Å for O", "hse06_gap_eV": 2.73, "r2scan_rvv10_gap_without_spin_orbit_coupling_eV": 1.8, "spin_orbit_coupling_included": true, "bare_ionisation_energy_eV": 3.79, "bare_electron_affinity_eV": 1.06}, "film": {"formula": "Si3Ge", "space_group": "P-4m2", "lattice_lengths_A": [3.868, 3.868, 5.496], "face": "(112)", "cells_in_the_ending": 1, "outer_planes_before_relaxing": "Si₃Ge, Si₃Ge at 2.0 Å", "on_the_relaxed_bare_face": "each element's outermost atom lies at a depth of 0.0 Å for Ge and 0.3 Å for Si", "note": "The lattice lengths are the unstrained crystal's, and the bare levels the strained film's.", "hse06_gap_eV": 0.82, "r2scan_rvv10_gap_without_spin_orbit_coupling_eV": 0.47, "spin_orbit_coupling_included": true, "bare_ionisation_energy_eV": 5.33, "bare_electron_affinity_eV": 4.5}, "fit": "3 cells of Si₃Ge(112) on 3 of CsAgO(110), with [11-1] along [1-1-1], in 132.0 Å² and 264 atoms; the film is strained by +4.0% and −0.2% in the plane and −1.1% along its normal", "values": {"valence_offset_eV": 1.32, "conduction_offset_eV": -0.58, "work_of_separation_J_per_m2": 0.62, "shortest_distance_across_A": 1.66, "interface_dipole_eV": 2.85, "alignment": "straddling (type I), with the lower conduction edge in Si₃Ge and the higher valence edge in Si₃Ge"}, "standard_errors": {}, "definitions": {"valence_offset_eV": "The film's valence edge less the substrate's.", "conduction_offset_eV": "The film's conduction edge less the substrate's.", "work_of_separation_J_per_m2": "The energy to part the interface into two relaxed slabs, with the film still strained.", "shortest_distance_across_A": "The shortest distance between an atom of the substrate and one of the film.", "interface_dipole_eV": "How far joining raises the film's levels against the substrate's, from where a common vacuum level puts them."}, "search": ["the learned potential PET-MAD, with D3's dispersion, relaxed 32 placings, and has a work of separation of 0.63 J/m² for this one", "CsAgO ends, before relaxing and in one cell of its face, in Cs₂AgO₂, Ag₂ at 2.2 Å", "Si₃Ge ends, before relaxing and in one cell of its face, in Si₃Ge, Si₃Ge at 2.0 Å", "Si₃Ge's indices are on its ordered cell's axes, and its (112) is the (110) face of its parent diamond structure", "the far face of Si₃Ge, away from the interface, is capped with hydrogen, which the count of atoms includes"], "other_endings": [], "bonding": "shortest distance across 1.66 Å (Si–O, the film's atom first); contacts within 1.17 times their covalent radii and 0.7 Å of both atoms' shortest: Si–O 0.8 per nm² at 1.66 Å, Ge–O 0.8 per nm² at 1.94 Å, Si–Ag 1.5 per nm² at 2.83–2.92 Å, Ge–Ag 0.8 per nm² at 2.85 Å, Si–Cs 6.1 per nm² at 3.42–4.12 Å, Ge–Cs 0.8 per nm² at 3.74 Å", "structure": {"cell_A": [[-3.075, 7.156, 0.0], [-15.373, -7.156, 0.0], [0.0, 0.0, 57.6]], "symbols": "Cs Cs O Ag O Ag Ag O Ag O Cs Cs Cs Cs O Ag O Ag Ag O Ag O Cs Cs Cs Cs O Ag O Ag Ag O Ag O Cs Cs Cs Cs O Ag O Ag Ag O Ag O Cs Cs Cs Cs O Ag O Ag Ag O Ag O Cs Cs Cs Cs O Ag O Ag Ag O Ag O Cs Cs Cs Cs O Ag O Ag Ag O Ag O Cs Cs Cs Cs O Ag O Ag Ag O Ag O Cs Cs Cs Cs O Ag O Ag Ag O Ag O Cs Cs Si Ge Si Si Si Ge Si Si Si Ge Si Si Si Ge Si Si Si Ge Si Si Si Ge Si Si Si Ge Si Si Si Ge Si Si Si Ge Si Si Si Ge Si Si Si Ge Si Si Si Ge Si Si H H H H Si Ge Si Si Si Ge Si Si Si Ge Si Si Si Ge Si Si Si Ge Si Si Si Ge Si Si Si Ge Si Si Si Ge Si Si Si Ge Si Si Si Ge Si Si Si Ge Si Si Si Ge Si Si H H H H Si Ge Si Si Si Ge Si Si Si Ge Si Si Si Ge Si Si Si Ge Si Si Si Ge Si Si Si Ge Si Si Si Ge Si Si Si Ge Si Si Si Ge Si Si Si Ge Si Si Si Ge Si Si H H H H", "substrate_atoms": 108, "positions_from_the_learned_potential_A": [[-6.15, 2.29, 6.71], [-6.14, -2.27, 6.72], [-9.23, 2.06, 7.09], [-3.07, 0.01, 7.07], [-6.14, 5.11, 7.1], [-9.22, 2.07, 9.13], [-6.15, 5.1, 9.14], [-9.22, 2.05, 11.18], [-9.22, 0.01, 11.19], [-6.15, 5.12, 11.19], [-6.15, 2.17, 11.3], [-6.15, -2.16, 11.31], [-9.22, 2.16, 14.13], [-6.15, 4.99, 14.13], [-6.15, 2.04, 14.24], [-6.15, -0.01, 14.24], [-6.15, -2.05, 14.25], [-6.15, 2.05, 16.29], [-6.15, -2.05, 16.3], [-6.15, 2.05, 18.33], [-6.15, 0.01, 18.34], [-6.15, -2.04, 18.35], [-9.22, 2.17, 18.45], [-6.15, 5.0, 18.46], [-6.15, 2.16, 21.28], [-6.15, -2.17, 21.29], [-9.19, 2.04, 21.3], [-3.06, 0.06, 21.54], [-6.14, 5.17, 21.41], [-9.33, 1.82, 23.34], [-6.27, 5.15, 23.46], [-9.52, 1.82, 25.34], [-9.38, -0.07, 26.08], [-6.47, 5.06, 25.47], [-6.36, 2.34, 25.97], [-6.33, -2.37, 25.53], [-15.37, -4.86, 6.71], [-3.07, 4.88, 6.72], [-3.08, 2.06, 7.09], [-15.37, 0.01, 7.07], [-15.37, -2.05, 7.1], [-3.07, 2.07, 9.13], [-15.37, -2.05, 9.14], [-3.07, 2.05, 11.18], [-3.07, 0.01, 11.19], [-15.37, -2.04, 11.19], [-15.37, -4.99, 11.3], [-3.07, 5.0, 11.31], [-3.07, 2.16, 14.13], [-15.37, -2.17, 14.13], [-15.37, -5.12, 14.24], [-3.07, 7.15, 14.24], [-3.07, 5.1, 14.25], [-15.37, -5.11, 16.29], [-3.07, 5.11, 16.3], [-15.37, -5.1, 18.33], [-15.37, -7.15, 18.34], [-3.07, 5.12, 18.35], [-3.07, 2.17, 18.45], [-15.37, -2.16, 18.46], [-15.37, -5.0, 21.28], [-3.07, 4.99, 21.29], [-3.07, 2.09, 21.72], [-15.37, -0.02, 21.35], [-15.37, -2.06, 21.33], [-3.16, 2.03, 23.76], [-15.34, -2.11, 23.37], [-3.37, 2.03, 25.86], [-3.38, -0.1, 25.87], [-15.32, -2.26, 25.38], [-15.2, -5.07, 25.86], [-3.02, 5.14, 25.48], [-12.29, 2.29, 6.71], [-12.29, -2.27, 6.72], [-12.3, -5.09, 7.09], [-9.22, 0.01, 7.07], [-9.22, -2.05, 7.1], [-12.3, -5.08, 9.13], [-9.22, -2.05, 9.14], [-12.3, -5.1, 11.18], [-15.37, 0.01, 11.19], [-9.22, -2.04, 11.19], [-12.3, 2.17, 11.3], [-12.3, -2.16, 11.31], [-12.3, -5.0, 14.13], [-9.22, -2.17, 14.13], [-12.3, 2.04, 14.24], [-12.3, -0.01, 14.24], [-12.3, -2.05, 14.25], [-12.3, 2.05, 16.29], [-12.3, -2.05, 16.3], [-12.3, 2.05, 18.33], [-12.3, 0.01, 18.34], [-12.3, -2.04, 18.35], [-12.3, -4.99, 18.45], [-9.22, -2.16, 18.46], [-12.3, 2.16, 21.28], [-12.3, -2.17, 21.29], [-12.29, -5.13, 21.39], [-9.18, -0.01, 21.26], [-9.22, -2.02, 21.67], [-12.24, -5.24, 23.44], [-9.38, -1.26, 23.66], [-12.19, -5.29, 25.46], [-15.34, -0.2, 25.62], [-9.39, -2.0, 27.04], [-12.46, 2.18, 26.27], [-12.34, -2.45, 25.79], [-0.39, 0.16, 49.62], [-16.85, -1.13, 49.61], [-15.32, -4.68, 49.59], [-1.96, 3.68, 49.59], [-14.0, -4.03, 47.75], [-1.71, -0.51, 47.74], [-3.26, 3.08, 47.72], [-15.53, -0.5, 47.72], [-1.97, 3.71, 45.84], [-15.29, -4.68, 45.82], [-16.82, -1.1, 45.82], [-0.42, 0.09, 45.8], [-15.55, -0.47, 43.93], [-3.24, 3.07, 43.91], [-1.7, -0.51, 43.91], [-13.99, -4.08, 43.89], [-0.43, 0.12, 42.01], [-16.82, -1.11, 41.99], [-15.28, -4.69, 41.99], [-1.95, 3.66, 41.98], [-14.01, -4.06, 40.1], [-1.7, -0.52, 40.08], [-3.23, 3.05, 40.08], [-15.52, -0.52, 40.06], [-1.96, 3.68, 38.18], [-15.28, -4.71, 38.16], [-16.81, -1.13, 38.16], [-0.4, 0.07, 38.14], [-15.54, -0.5, 36.26], [-3.23, 3.04, 36.24], [-1.69, -0.54, 36.24], [-13.98, -4.11, 36.22], [-0.42, 0.09, 34.34], [-16.81, -1.14, 34.33], [-15.27, -4.72, 34.33], [-1.93, 3.63, 34.31], [-14.13, -4.07, 32.35], [-1.68, -0.55, 32.42], [-3.24, 3.04, 32.46], [-15.53, -0.53, 32.37], [-2.31, 3.85, 30.45], [-15.63, -4.67, 30.41], [-16.84, -1.05, 30.47], [-0.46, 0.08, 30.45], [-15.87, -0.38, 28.34], [-2.92, 2.49, 27.68], [-4.44, 6.3, 28.51], [-13.91, -3.85, 29.04], [-1.16, -0.15, 50.87], [-16.04, -0.84, 50.89], [-14.59, -4.36, 50.86], [-2.71, 3.37, 50.85], [-10.64, -4.61, 49.62], [-11.72, 1.26, 49.61], [-10.19, -2.29, 49.59], [-12.21, -1.09, 49.59], [-8.88, -1.65, 47.75], [-11.96, -5.28, 47.74], [-13.5, -1.7, 47.72], [-10.41, 1.88, 47.72], [-12.22, -1.06, 45.84], [-10.16, -2.3, 45.82], [-11.7, 1.29, 45.82], [-10.67, -4.68, 45.8], [-10.43, 1.92, 43.93], [-13.49, -1.7, 43.91], [-11.95, -5.28, 43.91], [-8.87, -1.69, 43.89], [-10.68, -4.65, 42.01], [-11.7, 1.27, 41.99], [-10.16, -2.3, 41.99], [-12.19, -1.11, 41.98], [-8.88, -1.68, 40.1], [-11.95, -5.29, 40.08], [-13.48, -1.72, 40.08], [-10.4, 1.87, 40.06], [-12.21, -1.09, 38.18], [-10.15, -2.32, 38.16], [-11.69, 1.26, 38.16], [-10.65, -4.7, 38.14], [-10.41, 1.88, 36.26], [-13.48, -1.73, 36.24], [-11.94, -5.31, 36.24], [-8.85, -1.73, 36.22], [-10.67, -4.68, 34.34], [-11.68, 1.24, 34.33], [-10.14, -2.34, 34.33], [-12.18, -1.14, 34.31], [-8.84, -1.73, 32.39], [-12.0, -5.29, 32.39], [-13.5, -1.75, 32.43], [-10.34, 1.82, 32.38], [-12.21, -1.08, 30.57], [-10.15, -2.33, 30.43], [-11.7, 1.21, 30.54], [-10.63, -4.69, 30.49], [-10.02, 1.78, 29.04], [-13.86, -1.53, 28.93], [-12.23, -5.35, 28.95], [-8.77, -1.76, 28.54], [-11.41, -4.92, 50.87], [-10.92, 1.55, 50.89], [-9.46, -1.97, 50.86], [-12.96, -1.4, 50.85], [-5.52, -2.22, 49.62], [-6.6, 3.64, 49.61], [-5.07, 0.09, 49.59], [-7.08, 1.3, 49.59], [-3.75, 0.74, 47.75], [-6.83, -2.89, 47.74], [-8.38, 0.69, 47.72], [-5.29, 4.27, 47.72], [-7.09, 1.33, 45.84], [-5.04, 0.09, 45.82], [-6.58, 3.67, 45.82], [-5.54, -2.3, 45.8], [-5.3, 4.3, 43.93], [-8.37, 0.69, 43.91], [-6.83, -2.89, 43.91], [-3.74, 0.69, 43.89], [-5.56, -2.27, 42.01], [-6.57, 3.66, 41.99], [-5.03, 0.08, 41.99], [-7.07, 1.28, 41.98], [-3.76, 0.71, 40.1], [-6.82, -2.91, 40.08], [-8.36, 0.67, 40.08], [-5.27, 4.25, 40.06], [-7.09, 1.3, 38.18], [-5.03, 0.07, 38.16], [-6.56, 3.64, 38.16], [-5.53, -2.32, 38.14], [-5.29, 4.27, 36.26], [-8.35, 0.65, 36.24], [-6.81, -2.93, 36.24], [-3.73, 0.66, 36.22], [-5.54, -2.3, 34.34], [-6.56, 3.63, 34.33], [-5.02, 0.05, 34.33], [-7.06, 1.25, 34.31], [-3.72, 0.68, 32.43], [-6.73, -2.96, 32.36], [-8.3, 0.61, 32.4], [-5.25, 4.22, 32.43], [-6.95, 1.18, 30.51], [-4.88, -0.05, 30.44], [-6.31, 3.47, 30.46], [-5.28, -2.44, 30.45], [-4.36, 3.95, 29.03], [-8.09, 0.54, 28.51], [-6.86, -3.13, 28.92], [-3.36, 0.31, 28.59], [-6.28, -2.53, 50.87], [-5.79, 3.93, 50.89], [-4.34, 0.42, 50.86], [-7.83, 0.99, 50.85]], "relaxed_positions_A": [[-6.15, 2.29, 6.71], [-6.14, -2.27, 6.72], [-9.23, 2.06, 7.09], [-3.07, 0.01, 7.07], [-6.14, 5.11, 7.1], [-9.22, 2.07, 9.13], [-6.15, 5.1, 9.14], [-9.22, 2.05, 11.18], [-9.22, 0.01, 11.19], [-6.15, 5.12, 11.19], [-6.15, 2.17, 11.3], [-6.15, -2.16, 11.31], [-9.22, 2.16, 14.13], [-6.15, 4.99, 14.13], [-6.15, 2.04, 14.24], [-6.15, -0.01, 14.24], [-6.15, -2.05, 14.25], [-6.15, 2.05, 16.29], [-6.15, -2.05, 16.3], [-6.15, 2.05, 18.33], [-6.15, 0.01, 18.34], [-6.15, -2.04, 18.35], [-9.22, 2.17, 18.45], [-6.15, 5.0, 18.46], [-6.15, 2.16, 21.28], [-6.15, -2.17, 21.29], [-9.18, 2.02, 21.28], [-3.06, 0.06, 21.51], [-6.13, 5.17, 21.39], [-9.35, 1.8, 23.33], [-6.27, 5.16, 23.44], [-9.59, 1.77, 25.31], [-9.39, -0.09, 26.07], [-6.5, 5.08, 25.44], [-6.38, 2.38, 26.01], [-6.35, -2.34, 25.44], [-15.37, -4.86, 6.71], [-3.07, 4.88, 6.72], [-3.08, 2.06, 7.09], [-15.37, 0.01, 7.07], [-15.37, -2.05, 7.1], [-3.07, 2.07, 9.13], [-15.37, -2.05, 9.14], [-3.07, 2.05, 11.18], [-3.07, 0.01, 11.19], [-15.37, -2.04, 11.19], [-15.37, -4.99, 11.3], [-3.07, 5.0, 11.31], [-3.07, 2.16, 14.13], [-15.37, -2.17, 14.13], [-15.37, -5.12, 14.24], [-3.07, 7.15, 14.24], [-3.07, 5.1, 14.25], [-15.37, -5.11, 16.29], [-3.07, 5.11, 16.3], [-15.37, -5.1, 18.33], [-15.37, -7.15, 18.34], [-3.07, 5.12, 18.35], [-3.07, 2.17, 18.45], [-15.37, -2.16, 18.46], [-15.37, -5.0, 21.28], [-3.07, 4.99, 21.29], [-3.07, 2.09, 21.69], [-15.37, -0.0, 21.32], [-15.37, -2.05, 21.28], [-3.19, 1.97, 23.74], [-15.31, -2.09, 23.32], [-3.42, 2.04, 25.84], [-3.35, -0.08, 25.82], [-15.29, -2.23, 25.32], [-15.25, -5.09, 25.61], [-2.95, 5.1, 25.4], [-12.29, 2.29, 6.71], [-12.29, -2.27, 6.72], [-12.3, -5.09, 7.09], [-9.22, 0.01, 7.07], [-9.22, -2.05, 7.1], [-12.3, -5.08, 9.13], [-9.22, -2.05, 9.14], [-12.3, -5.1, 11.18], [-15.37, 0.01, 11.19], [-9.22, -2.04, 11.19], [-12.3, 2.17, 11.3], [-12.3, -2.16, 11.31], [-12.3, -5.0, 14.13], [-9.22, -2.17, 14.13], [-12.3, 2.04, 14.24], [-12.3, -0.01, 14.24], [-12.3, -2.05, 14.25], [-12.3, 2.05, 16.29], [-12.3, -2.05, 16.3], [-12.3, 2.05, 18.33], [-12.3, 0.01, 18.34], [-12.3, -2.04, 18.35], [-12.3, -4.99, 18.45], [-9.22, -2.16, 18.46], [-12.3, 2.16, 21.28], [-12.3, -2.17, 21.29], [-12.29, -5.11, 21.36], [-9.18, -0.03, 21.26], [-9.21, -2.03, 21.69], [-12.22, -5.2, 23.41], [-9.4, -1.27, 23.67], [-12.19, -5.22, 25.43], [-15.32, -0.15, 25.58], [-9.42, -1.97, 27.06], [-12.48, 2.18, 26.32], [-12.37, -2.4, 25.85], [-0.39, 0.14, 49.61], [-16.85, -1.15, 49.59], [-15.32, -4.7, 49.57], [-1.96, 3.66, 49.57], [-14.0, -4.05, 47.73], [-1.71, -0.53, 47.72], [-3.26, 3.06, 47.7], [-15.53, -0.52, 47.7], [-1.97, 3.7, 45.82], [-15.29, -4.7, 45.8], [-16.82, -1.12, 45.8], [-0.42, 0.07, 45.78], [-15.55, -0.49, 43.91], [-3.24, 3.05, 43.89], [-1.7, -0.53, 43.89], [-13.99, -4.1, 43.87], [-0.43, 0.1, 41.99], [-16.82, -1.13, 41.97], [-15.28, -4.71, 41.97], [-1.95, 3.64, 41.96], [-14.01, -4.08, 40.08], [-1.7, -0.54, 40.06], [-3.23, 3.04, 40.06], [-15.52, -0.54, 40.04], [-1.96, 3.66, 38.16], [-15.28, -4.72, 38.14], [-16.81, -1.15, 38.14], [-0.4, 0.05, 38.12], [-15.54, -0.52, 36.24], [-3.23, 3.02, 36.22], [-1.69, -0.56, 36.22], [-13.98, -4.13, 36.21], [-0.42, 0.07, 34.33], [-16.81, -1.16, 34.31], [-15.27, -4.74, 34.31], [-1.93, 3.61, 34.29], [-14.14, -4.09, 32.33], [-1.68, -0.59, 32.39], [-3.24, 3.02, 32.45], [-15.57, -0.55, 32.34], [-2.33, 3.82, 30.43], [-15.65, -4.69, 30.43], [-16.88, -1.09, 30.44], [-0.52, 0.06, 30.4], [-15.82, -0.42, 28.34], [-2.84, 2.52, 27.64], [-4.38, 6.3, 28.35], [-14.09, -4.0, 28.78], [-1.16, -0.17, 50.85], [-16.04, -0.86, 50.87], [-14.59, -4.37, 50.84], [-2.71, 3.35, 50.83], [-10.64, -4.63, 49.61], [-11.72, 1.24, 49.59], [-10.19, -2.31, 49.57], [-12.21, -1.11, 49.57], [-8.88, -1.67, 47.73], [-11.96, -5.3, 47.72], [-13.5, -1.71, 47.7], [-10.41, 1.86, 47.7], [-12.22, -1.08, 45.82], [-10.16, -2.32, 45.8], [-11.7, 1.27, 45.8], [-10.67, -4.7, 45.78], [-10.43, 1.9, 43.91], [-13.49, -1.72, 43.89], [-11.95, -5.3, 43.89], [-8.87, -1.71, 43.87], [-10.68, -4.67, 41.99], [-11.7, 1.26, 41.97], [-10.16, -2.32, 41.97], [-12.19, -1.13, 41.96], [-8.88, -1.7, 40.08], [-11.95, -5.31, 40.06], [-13.48, -1.74, 40.06], [-10.4, 1.85, 40.04], [-12.21, -1.11, 38.16], [-10.15, -2.34, 38.14], [-11.69, 1.24, 38.14], [-10.65, -4.72, 38.12], [-10.41, 1.86, 36.24], [-13.48, -1.75, 36.22], [-11.94, -5.33, 36.22], [-8.85, -1.75, 36.21], [-10.67, -4.7, 34.33], [-11.68, 1.22, 34.31], [-10.14, -2.36, 34.31], [-12.18, -1.16, 34.29], [-8.82, -1.74, 32.37], [-12.03, -5.32, 32.36], [-13.53, -1.76, 32.4], [-10.31, 1.82, 32.35], [-12.19, -1.09, 30.54], [-10.14, -2.32, 30.42], [-11.7, 1.2, 30.49], [-10.59, -4.67, 30.48], [-9.96, 1.85, 29.09], [-13.99, -1.68, 29.15], [-12.34, -5.42, 29.18], [-8.75, -1.76, 28.56], [-11.41, -4.94, 50.85], [-10.92, 1.53, 50.87], [-9.46, -1.99, 50.84], [-12.96, -1.42, 50.83], [-5.52, -2.24, 49.61], [-6.6, 3.62, 49.59], [-5.07, 0.07, 49.57], [-7.08, 1.28, 49.57], [-3.75, 0.72, 47.73], [-6.83, -2.91, 47.72], [-8.38, 0.67, 47.7], [-5.28, 4.25, 47.7], [-7.09, 1.31, 45.82], [-5.04, 0.07, 45.8], [-6.58, 3.65, 45.8], [-5.54, -2.32, 45.78], [-5.3, 4.28, 43.91], [-8.37, 0.67, 43.89], [-6.83, -2.91, 43.89], [-3.74, 0.67, 43.87], [-5.56, -2.29, 41.99], [-6.57, 3.64, 41.97], [-5.03, 0.06, 41.97], [-7.07, 1.26, 41.96], [-3.76, 0.69, 40.08], [-6.82, -2.93, 40.06], [-8.36, 0.65, 40.06], [-5.27, 4.23, 40.04], [-7.09, 1.28, 38.16], [-5.03, 0.05, 38.14], [-6.56, 3.62, 38.14], [-5.53, -2.34, 38.12], [-5.29, 4.25, 36.24], [-8.35, 0.63, 36.22], [-6.81, -2.94, 36.22], [-3.73, 0.64, 36.21], [-5.54, -2.32, 34.33], [-6.56, 3.61, 34.31], [-5.02, 0.03, 34.31], [-7.06, 1.23, 34.29], [-3.71, 0.66, 32.43], [-6.71, -2.96, 32.33], [-8.27, 0.6, 32.36], [-5.26, 4.19, 32.41], [-6.91, 1.19, 30.5], [-4.86, -0.06, 30.43], [-6.29, 3.48, 30.41], [-5.27, -2.43, 30.41], [-4.36, 3.96, 28.98], [-8.09, 0.54, 28.52], [-6.77, -3.07, 28.75], [-3.24, 0.36, 28.71], [-6.28, -2.55, 50.85], [-5.79, 3.91, 50.87], [-4.34, 0.4, 50.84], [-7.83, 0.97, 50.83]], "largest_force_eV_per_A": 0.075}, "notes_on_the_results": {"warnings": ["Alone, the slab of Si₃Ge has states deep in its gap, as a face that isn't fully reconstructed does. Its bare levels, the dipole and the work may therefore be far from a real surface's, and so may the line-up where the crystals hardly bond.", "The joined cell has rearranged, moving an atom of O in CsAgO by 1.6 Å, and another search could end elsewhere.", "The crystals have begun to react or mix, and the values include that. These atoms have lost at least half of their shortest bonds to their own crystal, and are bonded to the other: 1 O of CsAgO (from Ag to Si)."]}, "run_times": ["structure search with the learned potential PET-MAD and D3 (264 atoms): 629 s on 16 vCPUs (AMD EPYC).", "r²SCAN+rVV10 potentials and edges of a bulk crystal in our DFT code, 2 runs (4 to 12 atoms): 4 to 8 s each on 16 vCPUs (AMD EPYC).", "HSE06 band edges of a bulk crystal in our DFT code, 2 runs (4 to 12 atoms): 7 to 19 s each on 16 vCPUs (AMD EPYC).", "r²SCAN+rVV10 relaxation of a slab in our DFT code, 3 runs (108 to 264 atoms): 92 to 1,170 s each on 16 vCPUs (AMD EPYC, Intel Xeon).", "r²SCAN+rVV10 single point of a slab in our DFT code (264 atoms): 266 s on 60 vCPUs (Intel Xeon).", "r²SCAN+rVV10 single point of a slab in our DFT code, 2 runs (108 to 156 atoms): 82 to 217 s each on 16 vCPUs (AMD EPYC, Intel Xeon)."]}